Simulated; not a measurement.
{"material": "P-3m1 ZrTe₂(0001) on Pbam PbZrO₃(011)", "family": "metals on semiconductors and insulators", "design": {"substrate": "PbZrO3", "film": "ZrTe2", "fit": 1}, "method": "One abrupt interface between two stoichiometric slabs in vacuum, at 0 K, with the film strained to the substrate. Indices are on the axes of each space group's standard setting. Each crystal was relaxed beforehand in r²SCAN+rVV10 in VASP. The learned potential PET-MAD ranked its faces and endings, and with D3 chose the arrangement, and but for magnetic metals and some other magnets set the film's thinning and inner displacements and each slab's far face, which DFT holds as they are. r²SCAN+rVV10 in our DFT code (PAW, 480 eV, dipole correction) relaxed up to 6 Å on each side of the interface, and the same atoms of each slab alone, for up to three pairs of endings. The values are those of the pair with the highest work of separation less the cost of its two cuts, which is the potential's less what the bare slabs gain in DFT. Band edges are those of the unstrained bulk crystals in HSE06, plus any spin–orbit shift from r²SCAN in VASP, lined up by the atoms' potentials in each slab's middle, and followed to the interface along any field there.", "check_against_measurements": {"summary": "The barriers were compared with published measurements on 249 pairs, whatever face was measured and with a pair's two barriers related by its measured gap, and were 0.45 eV off for electrons and 0.53 for holes (root mean square), with the largest misses on wide gaps. Their differences between two substrates under one metal beat predicting none, though for electrons only narrowly without the gaps of over 5 eV, but those between two metals on one substrate didn't: they were 0.44 eV off against 0.38, though 70% of those measured at 0.2 eV or more had the right sign. The works were compared with those of 62 pairs, mostly from liquid drops on ceramics or glass and then raised by 28% (the median by which the solid metals' calculated surface energies exceed their liquids' measured surface tensions), and were 0.76 J/m² too high on average, most of all on nitrides, SiC and diamond, and their differences were worse than predicting none (1.04 against 0.54 J/m²). The dipole is unchecked. Where two metals' barriers were calculated to differ by 0.65 eV or more, the measured difference was typically a third of that, so a ranking of metals is the calculation's, and may not hold in real contacts. The 25 electron barriers that were calculated at 0.6 eV or less, with 1.5 eV or more for holes, were 0.5 eV too low on average. About a fifth of the library was added after this comparison: most of its magnets, ordered alloys and semimetals, every crystal of over 24 atoms, and those with Pr, Nd or a noble gas. Eleven electron barriers with those metals, seven of them Cr's, were then 0.77 eV off, or 0.43 without Cr on BN, which was 2.2 eV too low. Three more were stopped unfinished.", "properties": {"electron barrier": {"bar": "missed, with an error in a change of substrate of 0.63 eV, against a bar of 0.40 and 1.31 for predicting no change", "least_change_taken_as_resolved": "0.65 eV"}, "hole barrier": {"bar": "missed, with an error in a change of substrate of 0.80 eV, against a bar of 0.40 and 1.71 for predicting no change", "least_change_taken_as_resolved": "0.8 eV"}}, "failed": {"a barrier's change between two metals on one substrate": "an error of 0.44 eV, against a bar of 0.40 and 0.38 for predicting no change", "work of separation": "an error in a change of 1.04 J/m², against a bar of 0.45 and 0.54 for predicting no change"}}, "known_limit": "Against measurements of liquid metals on crystals with a gap, this method's works of separation did worse than predicting no change. They are those of ideal, clean faces, and can be many times the measured ones, above all on diamond, SiC and nitrides.", "warnings": ["Only those faces of PbZrO₃ that have small cells were tried, so it may have one of lower energy.", "Nothing tests how far the two crystals would react in time, or whether this interface could be grown. Other faces, endings or oxygen contents can give very different values."], "caution": "Some of these results are doubtful; see the notes after them.", "substrate": {"formula": "PbZrO3", "space_group": "Pbam", "lattice_lengths_A": [5.88, 11.804, 8.193], "face": "(011)", "cells_in_the_ending": 1, "outer_planes_before_relaxing": "O, O at 0.4 Å, Pb₂Zr₂O at 1.1 Å, O at 1.4 Å (the cut goes through a plane of O₂, and leaves it partly filled, with O)", "on_the_relaxed_bare_face": "each element's outermost atom lies at a depth of 0.0 Å for O, 0.8 Å for Pb and 1.5 Å for Zr", "hse06_gap_eV": 3.53, "r2scan_rvv10_gap_without_spin_orbit_coupling_eV": 3.12, "spin_orbit_coupling_included": true, "bare_ionisation_energy_eV": 6.68, "bare_electron_affinity_eV": 3.15}, "film": {"formula": "ZrTe2", "space_group": "P-3m1", "lattice_lengths_A": [3.989, 3.989, 6.779], "face": "(0001)", "cells_in_the_ending": 1, "outer_planes_before_relaxing": "Te, Zr at 1.8 Å", "on_the_relaxed_bare_face": "each element's outermost atom lies at a depth of 0.0 Å for Te and 1.7 Å for Zr", "note": "The lattice lengths are the unstrained crystal's, and the bare levels the strained film's.", "bare_work_function_eV": 5.04}, "fit": "12 cells of ZrTe₂(0001) on 2 of PbZrO₃(011), with [1-210] along [100], in 169.0 Å² and 312 atoms; the film is strained by +4.0% and −1.7% in the plane and −1.3% along its normal", "values": {"electron_barrier_eV": 2.07, "hole_barrier_eV": 1.47, "work_of_separation_J_per_m2": 0.27, "shortest_distance_across_A": 3.01, "interface_dipole_eV": -0.17}, "standard_errors": {"electron_barrier_eV": 0.07, "hole_barrier_eV": 0.07, "interface_dipole_eV": 0.07}, "definitions": {"electron_barrier_eV": "The substrate's conduction edge less the Fermi level.", "hole_barrier_eV": "The Fermi level less the substrate's valence edge.", "work_of_separation_J_per_m2": "The energy to part the interface into two relaxed slabs, with the film still strained.", "shortest_distance_across_A": "The shortest distance between an atom of the substrate and one of the film.", "interface_dipole_eV": "How far joining raises the film's levels against the substrate's, from where a common vacuum level puts them.", "standard_errors": "Rough allowances for tied endings, a field in a slab, charge in r²SCAN's bands or a semimetal's gap on the k-mesh. They aren't statistical, and leave out the method's own error."}, "search": ["the learned potential PET-MAD, with D3's dispersion, relaxed 32 placings, and has a work of separation of 0.30 J/m² for this one", "PbZrO₃ ends, before relaxing and in one cell of its face, in O, O at 0.4 Å, Pb₂Zr₂O at 1.1 Å, O at 1.4 Å (the cut goes through a plane of O₂, and leaves it partly filled, with O)", "ZrTe₂ ends, before relaxing and in one cell of its face, in Te, Zr at 1.8 Å"], "other_endings": [], "bonding": "shortest distance across 3.01 Å (Te–O, the film's atom first); contacts within 1.17 times their covalent radii and 0.7 Å of both atoms' shortest: none", "structure": {"cell_A": [[11.761, 0.0, 0.0], [0.0, 14.369, 0.0], [0.0, 0.0, 48.0]], "symbols": "O O O Pb Zr Zr Pb O O O O O O Pb Zr Zr Pb O O O O O O Pb Zr Zr Pb O O O O O O Pb Zr Zr Pb O O O O O O Pb Zr Zr Pb O O O O O O Pb Zr Zr Pb O O O O O O Pb Zr Zr Pb O O O O O O Pb Zr Zr Pb O O O O O O Pb Zr Zr Pb O O O O O O Pb Zr Zr Pb O O O O O O Pb Zr Zr Pb O O O O O O Pb Zr Zr Pb O O O O O O Pb Zr Zr Pb O O O O O O Pb Zr Zr Pb O O O O O O Pb Zr Zr Pb O O O O O O Pb Zr Zr Pb O O O O O O Pb Zr Zr Pb O O O O O O Pb Zr Zr Pb O O O O O O Pb Zr Zr Pb O O O O O O Pb Zr Zr Pb O O O O O O Pb Zr Zr Pb O O O O O O Pb Zr Zr Pb O O O O O O Pb Zr Zr Pb O O O O O O Pb Zr Zr Pb O O O Te Zr Te Te Zr Te Te Zr Te Te Zr Te Te Zr Te Te Zr Te Te Zr Te Te Zr Te Te Zr Te Te Zr Te Te Zr Te Te Zr Te Te Zr Te Te Zr Te Te Zr Te Te Zr Te Te Zr Te Te Zr Te Te Zr Te Te Zr Te Te Zr Te Te Zr Te Te Zr Te Te Zr Te", "substrate_atoms": 240, "positions_from_the_learned_potential_A": [[1.96, 10.78, 7.22], [0.89, 3.33, 7.53], [4.57, 1.22, 8.63], [2.0, 8.69, 7.95], [1.45, 4.72, 8.78], [1.52, 11.81, 8.78], [0.79, 1.23, 7.96], [4.01, 8.55, 8.87], [3.12, 5.75, 8.83], [0.09, 5.98, 9.36], [2.85, 13.03, 9.53], [11.58, 12.73, 9.21], [1.38, 10.15, 9.91], [4.3, 3.12, 10.14], [4.31, 6.91, 10.06], [4.43, 14.15, 10.08], [4.56, 10.31, 10.33], [1.88, 3.51, 10.32], [0.41, 0.81, 10.72], [3.37, 1.28, 11.16], [2.67, 7.77, 11.26], [5.53, 8.26, 11.28], [4.08, 5.46, 11.68], [1.14, 13.05, 11.94], [1.47, 9.3, 11.88], [1.48, 2.12, 11.84], [1.73, 5.79, 11.99], [4.64, 13.19, 12.04], [0.06, 10.75, 12.47], [3.02, 10.55, 12.5], [11.69, 3.18, 12.71], [2.87, 3.15, 13.12], [1.62, 0.63, 13.32], [4.65, 8.09, 13.51], [4.36, 11.72, 13.53], [4.46, 4.53, 13.54], [4.13, 0.97, 13.55], [1.18, 8.43, 13.75], [2.76, 5.79, 14.09], [5.7, 6.01, 14.24], [0.18, 12.67, 14.52], [3.12, 12.9, 14.67], [4.7, 10.26, 15.01], [1.75, 3.35, 15.21], [1.42, 14.15, 15.22], [1.52, 6.97, 15.23], [1.23, 10.59, 15.25], [4.26, 3.68, 15.44], [2.94, 1.21, 15.74], [0.0, 1.1, 15.91], [2.94, 8.07, 16.21], [0.0, 7.95, 16.38], [1.32, 5.48, 16.69], [4.17, 12.94, 16.88], [4.46, 2.2, 16.9], [4.36, 9.38, 16.9], [4.69, 5.82, 16.92], [1.76, 13.28, 17.11], [0.18, 10.64, 17.45], [3.12, 10.86, 17.61], [2.76, 3.15, 17.88], [5.7, 3.38, 18.04], [4.12, 0.73, 18.38], [1.19, 8.2, 18.57], [1.52, 4.63, 18.59], [1.42, 11.82, 18.59], [1.71, 1.07, 18.61], [4.56, 8.53, 18.8], [0.0, 6.06, 19.11], [2.94, 5.94, 19.28], [0.0, 12.92, 19.58], [2.94, 12.8, 19.75], [1.62, 10.33, 20.05], [4.65, 3.42, 20.24], [4.36, 7.05, 20.26], [4.46, 14.23, 20.27], [4.13, 10.66, 20.28], [1.18, 3.76, 20.48], [2.76, 1.12, 20.82], [5.7, 1.34, 20.97], [0.18, 8.0, 21.25], [3.12, 8.23, 21.4], [4.7, 5.58, 21.74], [1.75, 13.05, 21.94], [1.42, 9.48, 21.95], [1.52, 2.3, 21.96], [1.23, 5.92, 21.98], [4.27, 13.41, 22.16], [3.0, 10.89, 22.37], [0.06, 10.83, 22.73], [2.87, 3.48, 22.97], [11.71, 3.27, 22.99], [1.26, 0.85, 23.48], [4.15, 8.24, 23.52], [4.41, 11.91, 23.67], [4.4, 4.71, 23.61], [4.75, 0.97, 23.53], [1.79, 8.54, 23.8], [0.36, 5.76, 24.21], [3.23, 6.24, 24.28], [2.55, 12.76, 24.36], [5.57, 13.19, 24.69], [4.02, 10.5, 25.18], [1.31, 3.75, 25.19], [1.45, 14.27, 25.44], [1.55, 7.15, 25.45], [1.57, 10.96, 25.41], [4.57, 3.77, 25.52], [0.2, 1.28, 26.37], [3.05, 0.99, 25.98], [11.62, 8.02, 26.13], [2.72, 8.33, 26.68], [1.88, 5.51, 26.63], [5.39, 12.86, 27.89], [4.4, 2.18, 26.73], [4.43, 9.33, 26.76], [3.95, 5.42, 27.45], [1.29, 12.82, 26.86], [5.18, 10.74, 27.89], [3.89, 3.32, 28.19], [7.84, 10.78, 7.22], [6.77, 3.33, 7.53], [10.45, 1.22, 8.63], [7.88, 8.69, 7.95], [7.33, 4.72, 8.78], [7.4, 11.81, 8.78], [6.67, 1.23, 7.96], [9.89, 8.55, 8.87], [9.0, 5.75, 8.83], [5.97, 5.98, 9.36], [8.73, 13.03, 9.53], [5.7, 12.73, 9.21], [7.26, 10.15, 9.91], [10.18, 3.12, 10.14], [10.19, 6.91, 10.06], [10.31, 14.15, 10.08], [10.44, 10.31, 10.33], [7.76, 3.51, 10.32], [6.29, 0.81, 10.72], [9.25, 1.28, 11.16], [8.55, 7.77, 11.26], [11.41, 8.26, 11.28], [9.97, 5.46, 11.68], [7.02, 13.05, 11.94], [7.35, 9.3, 11.88], [7.36, 2.12, 11.84], [7.61, 5.79, 11.99], [10.52, 13.19, 12.04], [5.94, 10.75, 12.47], [8.9, 10.55, 12.5], [5.81, 3.18, 12.71], [8.75, 3.15, 13.12], [7.5, 0.63, 13.32], [10.53, 8.09, 13.51], [10.24, 11.72, 13.53], [10.34, 4.53, 13.54], [10.01, 0.97, 13.55], [7.06, 8.43, 13.75], [8.64, 5.79, 14.09], [11.58, 6.01, 14.24], [6.06, 12.67, 14.52], [9.0, 12.9, 14.67], [10.59, 10.26, 15.01], [7.63, 3.35, 15.21], [7.3, 14.15, 15.22], [7.4, 6.97, 15.23], [7.11, 10.59, 15.25], [10.14, 3.68, 15.44], [8.82, 1.21, 15.74], [5.88, 1.1, 15.91], [8.82, 8.07, 16.21], [5.88, 7.95, 16.38], [7.2, 5.48, 16.69], [10.05, 12.94, 16.88], [10.34, 2.2, 16.9], [10.24, 9.38, 16.9], [10.57, 5.82, 16.92], [7.64, 13.28, 17.11], [6.06, 10.64, 17.45], [9.0, 10.86, 17.61], [8.64, 3.15, 17.88], [11.58, 3.38, 18.04], [10.0, 0.73, 18.38], [7.07, 8.2, 18.57], [7.4, 4.63, 18.59], [7.3, 11.82, 18.59], [7.59, 1.07, 18.61], [10.44, 8.53, 18.8], [5.88, 6.06, 19.11], [8.82, 5.94, 19.28], [5.88, 12.92, 19.58], [8.82, 12.8, 19.75], [7.5, 10.33, 20.05], [10.53, 3.42, 20.24], [10.24, 7.05, 20.26], [10.34, 14.23, 20.27], [10.01, 10.66, 20.28], [7.06, 3.76, 20.48], [8.64, 1.12, 20.82], [11.58, 1.34, 20.97], [6.06, 8.0, 21.25], [9.0, 8.23, 21.4], [10.59, 5.58, 21.74], [7.63, 13.05, 21.94], [7.3, 9.48, 21.95], [7.4, 2.3, 21.96], [7.11, 5.92, 21.98], [10.17, 13.39, 22.15], [8.88, 10.88, 22.36], [5.93, 10.82, 22.74], [8.75, 3.47, 22.98], [5.82, 3.26, 22.99], [7.14, 0.84, 23.45], [10.03, 8.22, 23.51], [10.29, 11.9, 23.65], [10.29, 4.7, 23.61], [10.62, 0.96, 23.53], [7.67, 8.53, 23.78], [6.22, 5.76, 24.18], [9.09, 6.22, 24.28], [8.44, 12.75, 24.3], [11.39, 13.21, 24.71], [9.9, 10.48, 25.15], [7.18, 3.73, 25.17], [7.36, 14.25, 25.39], [7.4, 7.14, 25.41], [7.43, 10.96, 25.37], [10.46, 3.82, 25.54], [6.12, 1.25, 26.35], [8.95, 1.04, 25.88], [5.71, 8.05, 26.07], [8.57, 8.3, 26.64], [7.64, 5.5, 26.62], [10.92, 12.84, 27.54], [10.24, 2.22, 26.73], [10.27, 9.29, 26.72], [9.67, 5.45, 27.5], [7.35, 12.8, 26.84], [10.9, 10.71, 27.88], [9.6, 3.35, 28.17], [5.26, 11.19, 40.78], [7.22, 9.96, 39.04], [5.26, 8.73, 37.29], [5.27, 11.04, 34.02], [7.2, 9.8, 32.23], [5.21, 8.59, 30.49], [5.26, 4.0, 40.78], [7.22, 2.78, 39.04], [5.26, 1.54, 37.29], [5.27, 3.89, 34.03], [7.22, 2.64, 32.25], [5.22, 1.41, 30.56], [3.3, 0.41, 40.78], [5.26, 13.55, 39.04], [3.3, 12.32, 37.29], [3.33, 0.31, 34.11], [5.24, 13.42, 32.33], [3.24, 12.22, 30.61], [1.34, 11.19, 40.78], [3.3, 9.96, 39.04], [1.34, 8.73, 37.29], [1.33, 11.05, 34.07], [3.28, 9.82, 32.3], [1.32, 8.6, 30.57], [3.3, 7.59, 40.78], [5.26, 6.37, 39.04], [3.3, 5.14, 37.29], [3.33, 7.5, 34.07], [5.26, 6.24, 32.29], [3.23, 5.03, 30.66], [1.34, 4.0, 40.78], [3.3, 2.78, 39.04], [1.34, 1.54, 37.29], [1.33, 3.89, 34.08], [3.28, 2.65, 32.34], [1.33, 1.42, 30.59], [11.14, 0.41, 40.78], [1.34, 13.55, 39.04], [11.14, 12.32, 37.29], [11.12, 0.31, 34.13], [1.35, 13.48, 32.42], [11.16, 12.23, 30.71], [9.18, 11.19, 40.78], [11.14, 9.96, 39.04], [9.18, 8.73, 37.29], [9.13, 11.04, 34.02], [11.14, 9.81, 32.33], [9.2, 8.61, 30.49], [11.14, 7.59, 40.78], [1.34, 6.37, 39.04], [11.14, 5.14, 37.29], [11.07, 7.48, 34.08], [1.31, 6.3, 32.4], [11.18, 5.0, 30.63], [9.18, 4.0, 40.78], [11.14, 2.78, 39.04], [9.18, 1.54, 37.29], [9.15, 3.89, 34.03], [11.13, 2.64, 32.34], [9.19, 1.39, 30.57], [7.22, 0.41, 40.78], [9.18, 13.55, 39.04], [7.22, 12.32, 37.29], [7.19, 0.32, 34.07], [9.16, 13.46, 32.39], [7.23, 12.24, 30.57], [7.22, 7.59, 40.78], [9.18, 6.37, 39.04], [7.22, 5.14, 37.29], [7.21, 7.49, 34.01], [9.16, 6.23, 32.26], [7.2, 5.01, 30.5]], "relaxed_positions_A": [[1.96, 10.78, 7.22], [0.89, 3.33, 7.53], [4.57, 1.22, 8.63], [2.0, 8.69, 7.95], [1.45, 4.72, 8.78], [1.52, 11.81, 8.78], [0.79, 1.23, 7.96], [4.01, 8.55, 8.87], [3.12, 5.75, 8.83], [0.09, 5.98, 9.36], [2.85, 13.03, 9.53], [11.58, 12.73, 9.21], [1.38, 10.15, 9.91], [4.3, 3.12, 10.14], [4.31, 6.91, 10.06], [4.43, 14.15, 10.08], [4.56, 10.31, 10.33], [1.88, 3.51, 10.32], [0.41, 0.81, 10.72], [3.37, 1.28, 11.16], [2.67, 7.77, 11.26], [5.53, 8.26, 11.28], [4.08, 5.46, 11.68], [1.14, 13.05, 11.94], [1.47, 9.3, 11.88], [1.48, 2.12, 11.84], [1.73, 5.79, 11.99], [4.64, 13.19, 12.04], [0.06, 10.75, 12.47], [3.02, 10.55, 12.5], [11.69, 3.18, 12.71], [2.87, 3.15, 13.12], [1.62, 0.63, 13.32], [4.65, 8.09, 13.51], [4.36, 11.72, 13.53], [4.46, 4.53, 13.54], [4.13, 0.97, 13.55], [1.18, 8.43, 13.75], [2.76, 5.79, 14.09], [5.7, 6.01, 14.24], [0.18, 12.67, 14.52], [3.12, 12.9, 14.67], [4.7, 10.26, 15.01], [1.75, 3.35, 15.21], [1.42, 14.15, 15.22], [1.52, 6.97, 15.23], [1.23, 10.59, 15.25], [4.26, 3.68, 15.44], [2.94, 1.21, 15.74], [0.0, 1.1, 15.91], [2.94, 8.07, 16.21], [0.0, 7.95, 16.38], [1.32, 5.48, 16.69], [4.17, 12.94, 16.88], [4.46, 2.2, 16.9], [4.36, 9.38, 16.9], [4.69, 5.82, 16.92], [1.76, 13.28, 17.11], [0.18, 10.64, 17.45], [3.12, 10.86, 17.61], [2.76, 3.15, 17.88], [5.7, 3.38, 18.04], [4.12, 0.73, 18.38], [1.19, 8.2, 18.57], [1.52, 4.63, 18.59], [1.42, 11.82, 18.59], [1.71, 1.07, 18.61], [4.56, 8.53, 18.8], [0.0, 6.06, 19.11], [2.94, 5.94, 19.28], [0.0, 12.92, 19.58], [2.94, 12.8, 19.75], [1.62, 10.33, 20.05], [4.65, 3.42, 20.24], [4.36, 7.05, 20.26], [4.46, 14.23, 20.27], [4.13, 10.66, 20.28], [1.18, 3.76, 20.48], [2.76, 1.12, 20.82], [5.7, 1.34, 20.97], [0.18, 8.0, 21.25], [3.12, 8.23, 21.4], [4.7, 5.58, 21.74], [1.75, 13.05, 21.94], [1.42, 9.48, 21.95], [1.52, 2.3, 21.96], [1.23, 5.92, 21.98], [4.3, 13.41, 22.18], [3.01, 10.89, 22.39], [0.08, 10.85, 22.77], [2.84, 3.49, 23.0], [11.7, 3.27, 23.01], [1.24, 0.83, 23.48], [4.15, 8.25, 23.52], [4.41, 11.91, 23.67], [4.4, 4.72, 23.6], [4.74, 0.99, 23.54], [1.79, 8.55, 23.82], [0.35, 5.77, 24.21], [3.23, 6.25, 24.28], [2.54, 12.77, 24.35], [5.5, 13.18, 24.8], [3.99, 10.51, 25.18], [1.32, 3.74, 25.16], [1.47, 14.27, 25.43], [1.54, 7.14, 25.44], [1.56, 10.95, 25.37], [4.54, 3.82, 25.53], [0.19, 1.3, 26.32], [3.05, 1.02, 25.99], [11.61, 8.02, 26.12], [2.72, 8.33, 26.68], [1.89, 5.51, 26.63], [5.15, 12.9, 27.51], [4.4, 2.21, 26.74], [4.42, 9.33, 26.75], [3.99, 5.44, 27.37], [1.29, 12.84, 26.87], [5.08, 10.77, 27.89], [3.98, 3.35, 28.23], [7.84, 10.78, 7.22], [6.77, 3.33, 7.53], [10.45, 1.22, 8.63], [7.88, 8.69, 7.95], [7.33, 4.72, 8.78], [7.4, 11.81, 8.78], [6.67, 1.23, 7.96], [9.89, 8.55, 8.87], [9.0, 5.75, 8.83], [5.97, 5.98, 9.36], [8.73, 13.03, 9.53], [5.7, 12.73, 9.21], [7.26, 10.15, 9.91], [10.18, 3.12, 10.14], [10.19, 6.91, 10.06], [10.31, 14.15, 10.08], [10.44, 10.31, 10.33], [7.76, 3.51, 10.32], [6.29, 0.81, 10.72], [9.25, 1.28, 11.16], [8.55, 7.77, 11.26], [11.41, 8.26, 11.28], [9.97, 5.46, 11.68], [7.02, 13.05, 11.94], [7.35, 9.3, 11.88], [7.36, 2.12, 11.84], [7.61, 5.79, 11.99], [10.52, 13.19, 12.04], [5.94, 10.75, 12.47], [8.9, 10.55, 12.5], [5.81, 3.18, 12.71], [8.75, 3.15, 13.12], [7.5, 0.63, 13.32], [10.53, 8.09, 13.51], [10.24, 11.72, 13.53], [10.34, 4.53, 13.54], [10.01, 0.97, 13.55], [7.06, 8.43, 13.75], [8.64, 5.79, 14.09], [11.58, 6.01, 14.24], [6.06, 12.67, 14.52], [9.0, 12.9, 14.67], [10.59, 10.26, 15.01], [7.63, 3.35, 15.21], [7.3, 14.15, 15.22], [7.4, 6.97, 15.23], [7.11, 10.59, 15.25], [10.14, 3.68, 15.44], [8.82, 1.21, 15.74], [5.88, 1.1, 15.91], [8.82, 8.07, 16.21], [5.88, 7.95, 16.38], [7.2, 5.48, 16.69], [10.05, 12.94, 16.88], [10.34, 2.2, 16.9], [10.24, 9.38, 16.9], [10.57, 5.82, 16.92], [7.64, 13.28, 17.11], [6.06, 10.64, 17.45], [9.0, 10.86, 17.61], [8.64, 3.15, 17.88], [11.58, 3.38, 18.04], [10.0, 0.73, 18.38], [7.07, 8.2, 18.57], [7.4, 4.63, 18.59], [7.3, 11.82, 18.59], [7.59, 1.07, 18.61], [10.44, 8.53, 18.8], [5.88, 6.06, 19.11], [8.82, 5.94, 19.28], [5.88, 12.92, 19.58], [8.82, 12.8, 19.75], [7.5, 10.33, 20.05], [10.53, 3.42, 20.24], [10.24, 7.05, 20.26], [10.34, 14.23, 20.27], [10.01, 10.66, 20.28], [7.06, 3.76, 20.48], [8.64, 1.12, 20.82], [11.58, 1.34, 20.97], [6.06, 8.0, 21.25], [9.0, 8.23, 21.4], [10.59, 5.58, 21.74], [7.63, 13.05, 21.94], [7.3, 9.48, 21.95], [7.4, 2.3, 21.96], [7.11, 5.92, 21.98], [10.18, 13.4, 22.16], [8.89, 10.88, 22.38], [5.96, 10.85, 22.79], [8.73, 3.48, 23.01], [5.82, 3.26, 23.01], [7.11, 0.82, 23.45], [10.03, 8.24, 23.51], [10.29, 11.9, 23.64], [10.29, 4.72, 23.61], [10.62, 0.99, 23.54], [7.67, 8.55, 23.8], [6.21, 5.77, 24.19], [9.09, 6.24, 24.27], [8.43, 12.77, 24.32], [11.36, 13.19, 24.78], [9.88, 10.49, 25.15], [7.19, 3.72, 25.15], [7.37, 14.26, 25.4], [7.4, 7.14, 25.41], [7.44, 10.93, 25.34], [10.42, 3.86, 25.56], [6.11, 1.29, 26.31], [8.93, 1.06, 25.89], [5.71, 8.05, 26.07], [8.57, 8.31, 26.64], [7.69, 5.5, 26.62], [10.88, 12.88, 27.37], [10.24, 2.24, 26.72], [10.28, 9.3, 26.72], [9.75, 5.44, 27.41], [7.28, 12.83, 26.85], [10.87, 10.75, 27.86], [9.71, 3.34, 28.22], [5.25, 11.15, 40.77], [7.21, 9.93, 39.03], [5.25, 8.69, 37.28], [5.26, 11.01, 34.02], [7.2, 9.79, 32.24], [5.23, 8.55, 30.5], [5.25, 3.97, 40.77], [7.21, 2.74, 39.03], [5.25, 1.51, 37.28], [5.26, 3.84, 34.04], [7.21, 2.6, 32.27], [5.23, 1.38, 30.54], [3.29, 0.37, 40.77], [5.25, 13.52, 39.03], [3.29, 12.28, 37.28], [3.31, 0.25, 34.09], [5.25, 13.38, 32.3], [3.25, 12.16, 30.58], [1.33, 11.15, 40.77], [3.29, 9.93, 39.03], [1.33, 8.69, 37.28], [1.33, 11.02, 34.06], [3.28, 9.79, 32.29], [1.31, 8.55, 30.55], [3.29, 7.56, 40.77], [5.25, 6.33, 39.03], [3.29, 5.1, 37.28], [3.32, 7.46, 34.08], [5.25, 6.2, 32.3], [3.24, 4.98, 30.65], [1.33, 3.97, 40.77], [3.29, 2.74, 39.03], [1.33, 1.51, 37.28], [1.32, 3.84, 34.08], [3.28, 2.6, 32.34], [1.33, 1.38, 30.56], [11.13, 0.37, 40.77], [1.33, 13.52, 39.03], [11.13, 12.28, 37.28], [11.12, 0.25, 34.11], [1.33, 13.42, 32.36], [11.14, 12.17, 30.66], [9.17, 11.15, 40.77], [11.13, 9.93, 39.03], [9.17, 8.69, 37.28], [9.14, 11.0, 34.04], [11.13, 9.79, 32.33], [9.19, 8.57, 30.51], [11.13, 7.56, 40.77], [1.33, 6.33, 39.03], [11.13, 5.1, 37.28], [11.08, 7.44, 34.09], [1.32, 6.25, 32.39], [11.17, 4.96, 30.63], [9.17, 3.97, 40.77], [11.13, 2.74, 39.03], [9.17, 1.51, 37.28], [9.15, 3.85, 34.04], [11.12, 2.6, 32.34], [9.18, 1.36, 30.56], [7.21, 0.37, 40.77], [9.17, 13.52, 39.03], [7.21, 12.28, 37.28], [7.19, 0.26, 34.07], [9.16, 13.4, 32.35], [7.22, 12.18, 30.53], [7.21, 7.56, 40.77], [9.17, 6.33, 39.03], [7.21, 5.1, 37.28], [7.21, 7.45, 34.02], [9.16, 6.19, 32.27], [7.2, 4.97, 30.51]], "largest_force_eV_per_A": 0.058}, "notes_on_the_results": {"warnings": ["PbZrO₃'s bare levels, and so the dipole, are those of its partly filled plane, and may be far from a real surface's. So may the line-up, where the crystals hardly bond.", "ZrTe₂ has few states at its Fermi level, which its faces, strain or doping can therefore move, and it's calculated without spin–orbit coupling. On this k-mesh its slab shows a gap of 0.14 eV, within which that level is unsure, and the standard errors allow half of it."]}, "run_times": ["structure search with the learned potential PET-MAD and D3 (312 atoms): 1,269 s on 16 vCPUs (AMD EPYC).", "r²SCAN+rVV10 potentials and edges of a bulk crystal in our DFT code (40 atoms): 16 s on 16 vCPUs (Intel Xeon).", "HSE06 band edges of a bulk crystal in our DFT code (40 atoms): 50 s on 60 vCPUs (AMD EPYC).", "r²SCAN+rVV10 relaxation of a slab in our DFT code (312 atoms): 1,063 s on 60 vCPUs (Intel Xeon).", "r²SCAN+rVV10 single point of a slab in our DFT code, 2 runs (240 to 312 atoms): 102 to 588 s each on 60 vCPUs (AMD EPYC).", "r²SCAN+rVV10 relaxation of a slab in our DFT code, 2 runs (72 to 240 atoms): 71 to 316 s each on 16 vCPUs (AMD EPYC).", "r²SCAN+rVV10 single point of a slab in our DFT code (72 atoms): 66 s on 16 vCPUs (AMD EPYC)."]}